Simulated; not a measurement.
{"subject": "a clean grain boundary", "material": "IrAl (CsCl type)", "boundary": "Σ25 (430)[001] symmetric tilt boundary", "method": "Plane-wave PAW DFT in our DFT code, at 0 K, without vibrations or spin–orbit coupling. The cell is a periodic bicrystal of 84 atoms, with two equivalent boundaries about 13 Å apart. r²SCAN relaxed its atoms (to 0.01 eV/Å, from a shaken start in place of the program's test for saddles) and its third vector, with the other two held at r²SCAN's bulk lattice. The boundary's energy is the bicrystal's excess over the perfect crystal, on the same k-points in the plane. The work of separation is the energy to part one boundary into two faces in the same repeat, so it has no plastic work and no larger reconstruction. The faces are as the cut leaves them, and may keep part of the boundary. r²SCAN relaxed the faces on a coarser mesh, and their energy is on the bicrystal's. The values in PBEsol and RPBE are single points on r²SCAN's structures, scaled evenly to each method's own bulk volume. The bicrystal's mesh has 80 k-points, a Gaussian smearing of 0.15 eV is extrapolated to none, and the smooth cutoff's middle is 570 eV in r²SCAN, 450 eV in PBEsol and 450 eV in RPBE. The search for lower electronic states was on for these energies.", "search": "Potentials only proposed the structures. 2,549 trials, many with annealing, varied the grains' slide and the boundary's number of atoms, in repeats of up to 2 coincidence cells, at the crystal's own composition. Most ran on the learned potential NEP89, and the learned potential PET-MAD ranked the best. The first two searches, which were independent, ended on the same energy. r²SCAN relaxed 5 candidates, and this is the lowest that ended soundly, or the simplest within 0.003 J/m² plus 0.7% of it. The cut is the weakest that the potential found among 75 flat and wavy ones, with the two weakest compared in r²SCAN.", "lab_check": "Our energies of conducting compounds' boundaries have no lab check, as we found no usable measurement.", "our_tests": "These are of samples from all our crystals. Of 62 boundaries searched again, about three times as long and from other seeds, 4 fell by 3 to 5% in energy and no other by over 1%. In 30, grains 1.7 times as thick changed the energy by 1.3% on average (at most 6.5%), and the excess volume by 0.03 Å (10% of its mean). Relaxing 13 again, with no symmetry and the program's own tolerances and test for saddles, left 12 within 0.5%, while one grain of the other transformed. On six, VASP's r²SCAN was within 3% of our DFT code's in the work of separation, and in the energy within 4%, or 0.003 J/m² for a twin of 0.02.", "doubts": ["Its work of separation is an upper bound, as a larger repeat or a further search may find a weaker cut.", "Some of these results are doubtful; see the notes after them."], "geometry": {"relation": "The upper grain is the lower one turned by 180° about the boundary's normal.", "disorientation_deg": 16.3, "lower_grain's_directions": {"x": "[001]", "y": "[3-40]"}, "r²SCAN_lattice_constants_A": [2.994, 2.994, 2.994], "in_series": ["symmetric tilt about [001], at 73.7° (the tilt angle, which is 0° on (100))"]}, "boundary_energy_J_m2": {"r²SCAN": 1.392, "PBEsol": 1.354, "RPBE": 1.19}, "work_of_separation_J_m2": {"r²SCAN": 3.03, "PBEsol": 3.22, "RPBE": 2.47}, "agreement": "The methods agree on the sign of the boundary's energy, and span 15% of r²SCAN's value. The methods agree on the sign of the work of separation, and span 25% of r²SCAN's value.", "r²SCAN_form": {"about": "A bond joins unlike atoms within 3.24 Å, so any between like atoms go uncounted. An atom is disturbed if its nearest shells, of twelve or more atoms, lie, as a root mean square, over a tenth of the shortest bond from their places in either grain. A hole's radius is the distance from its middle to the nearest nucleus. Counts are for one boundary.", "excess_volume_A3_per_A2": 0.39, "repeat_in_coincidence_cells": 1, "repeat's_area_A2": 44.8, "the_boundary's_plane_is": "no mirror or glide plane", "disturbed_atoms_per_nm2": 31.2, "net_bonds_missing_per_nm2": 13.4, "bonds_cut_in_separation_per_nm2": 22.3, "shortest_distances_A": {"bicrystal": {"Al–Al": 2.5, "Al–Ir": 2.45, "Ir–Ir": 2.68}, "bulk": {"Al–Al": 2.99, "Al–Ir": 2.59, "Ir–Ir": 2.99}}, "roomiest_hole's_radius_A": {"bicrystal": 2.21, "bulk": 1.67}}, "r²SCAN_sites": {"about": "The 12 most disturbed of the boundary's unlike sites, and then the bulk's.", "columns": ["element", "height_over_the_boundary_A", "in_each_repeat", "bonds", "shortest_bond_A", "mean_bond_A", "voronoi_volume_A3"], "rows": [["Al", -1.09, 1, 6, 2.53, 2.66, 15.0], ["Al", 1.36, 1, 6, 2.5, 2.56, 14.1], ["Ir", 0.65, 1, 8, 2.58, 2.69, 15.8], ["Ir", -1.3, 1, 6, 2.55, 2.61, 15.8], ["Ir", 1.64, 1, 6, 2.5, 2.53, 14.5], ["Ir", 0.08, 1, 6, 2.45, 2.48, 13.4], ["Al", 0.01, 1, 8, 2.72, 2.78, 16.4], ["Al", -2.63, 1, 6, 2.54, 2.59, 15.5], ["Al", 2.03, 1, 8, 2.46, 2.54, 12.8], ["Al", -1.83, 1, 8, 2.45, 2.58, 13.3], ["Ir", -3.12, 1, 8, 2.53, 2.57, 13.3], ["Ir", -2.29, 1, 8, 2.54, 2.64, 14.3], ["Ir", "bulk", null, 8, 2.59, 2.59, 13.4], ["Al", "bulk", null, 8, 2.59, 2.59, 13.4]]}, "r²SCAN_other_forms": [{"repeat_in_coincidence_cells": 2, "boundary_energy_J_m2": 1.438, "excess_volume_A3_per_A2": 0.42}, {"repeat_in_coincidence_cells": 1, "boundary_energy_J_m2": 1.473, "excess_volume_A3_per_A2": 0.43}], "r²SCAN_structure": {"about": "The relaxed bicrystal, in Cartesian Å. One boundary lies at z = 12.96, and the other at about 0.", "cell": [[2.994, 0.0, 0.0], [0.0, 14.968, 0.0], [0.0, 0.0, 25.922]], "atoms": ["Al 1.50 10.60 0.01", "Ir 0.00 8.27 0.03", "Al 1.50 6.10 0.04", "Ir 2.99 4.05 0.08", "Ir 0.03 12.80 0.65", "Al 1.51 14.86 1.36", "Ir 0.01 1.88 1.64", "Al 1.50 3.93 2.03", "Ir 0.00 6.08 2.16", "Al 1.50 8.17 2.19", "Ir 0.01 10.25 2.36", "Al 1.51 12.36 2.71", "Ir 0.01 14.44 3.36", "Al 1.50 1.58 3.64", "Ir 0.01 3.70 4.05", "Al 1.50 5.81 4.24", "Ir 0.01 7.91 4.40", "Al 1.50 9.99 4.54", "Ir 0.01 12.04 4.91", "Al 1.50 14.15 5.38", "Ir 0.01 1.32 5.75", "Al 1.50 3.42 6.11", "Ir 0.01 5.52 6.34", "Al 1.50 7.61 6.52", "Ir 0.01 9.70 6.72", "Al 1.50 11.78 7.01", "Ir 0.01 13.86 7.43", "Al 1.50 1.01 7.79", "Ir 0.01 3.15 8.18", "Al 1.50 5.22 8.52", "Ir 0.00 7.30 8.62", "Al 1.50 9.39 8.84", "Ir 0.01 11.50 9.09", "Al 1.51 13.62 9.61", "Ir 0.01 0.79 9.84", "Al 1.51 2.86 10.33", "Ir 0.01 4.88 10.67", "Al 1.50 6.98 10.81", "Ir 0.00 9.07 10.89", "Al 1.50 11.29 11.13", "Ir 0.01 13.37 11.66", "Al 1.51 0.59 11.87", "Al 1.49 4.36 12.97", "Ir 2.99 6.70 12.99", "Al 1.50 8.86 13.00", "Ir 0.00 10.92 13.04", "Ir 2.97 2.17 13.61", "Al 1.49 0.11 14.32", "Ir 2.99 13.09 14.60", "Al 1.49 11.04 14.99", "Ir 2.99 8.89 15.12", "Al 1.49 6.79 15.15", "Ir 2.99 4.72 15.32", "Al 1.49 2.61 15.68", "Ir 2.99 0.53 16.32", "Al 1.49 13.39 16.60", "Ir 2.99 11.27 17.01", "Al 1.49 9.16 17.20", "Ir 2.99 7.06 17.36", "Al 1.49 4.98 17.50", "Ir 2.99 2.93 17.87", "Al 1.49 0.82 18.34", "Ir 2.99 13.65 18.71", "Al 1.49 11.55 19.07", "Ir 2.99 9.45 19.31", "Al 1.49 7.36 19.48", "Ir 2.99 5.27 19.68", "Al 1.49 3.19 19.97", "Ir 2.99 1.11 20.39", "Al 1.49 13.96 20.75", "Ir 2.99 11.82 21.14", "Al 1.49 9.75 21.48", "Ir 2.99 7.66 21.58", "Al 1.49 5.57 21.80", "Ir 2.99 3.47 22.06", "Al 1.49 1.34 22.57", "Ir 2.98 14.18 22.80", "Al 1.49 12.11 23.29", "Ir 2.99 10.09 23.63", "Al 1.49 7.99 23.77", "Ir 2.99 5.90 23.85", "Al 1.49 3.68 24.10", "Ir 2.98 1.59 24.62", "Al 1.48 14.38 24.83"]}, "notes_on_the_results": {"doubts": ["Few or none of the search's random starts led straight to this form, so a lower one may well exist.", "The grains are distorted even in their middles (an atom's neighbours lie up to 0.13 Å from their places), so the two boundaries interact. ", "Its other forms may differ from it only in their grains' thickness."]}, "run_times": ["search for the boundary's low forms, on the learned potential NEP89 (in LAMMPS) and the learned potential PET-MAD, 4 runs: 986 to 1,177 s each on 16 vCPUs (AMD EPYC).", "r²SCAN relaxation of the bulk, in our DFT code (2 atoms): 16 s on 16 vCPUs (AMD EPYC).", "r²SCAN relaxation of one form of the boundary, with single points of it and of the perfect crystal, in our DFT code, 3 runs (80 to 84 atoms): 432 to 502 s each on 16 vCPUs (AMD EPYC).", "r²SCAN relaxation of one form of the boundary, with single points of it and of the perfect crystal, in our DFT code, 2 runs (164 atoms): 664 to 717 s each on 32 vCPUs (AMD EPYC).", "r²SCAN single points of the bicrystal and the perfect crystal, in our DFT code, 2 runs (84 atoms): 899 to 1,648 s each on 16 vCPUs (AMD EPYC).", "search for the weakest cut, on the learned potential PET-MAD (84 atoms): 113 s on 16 vCPUs (AMD EPYC).", "r²SCAN relaxation and single point of the cleaved cell, in our DFT code, 2 runs (84 atoms): 1,168 to 1,700 s each on 16 vCPUs (AMD EPYC).", "PBEsol relaxation of the bulk, in our DFT code (2 atoms): 14 s on 16 vCPUs (AMD EPYC).", "PBEsol single points of the bicrystal and the perfect crystal, in our DFT code (84 atoms): 306 s on 16 vCPUs (AMD EPYC).", "PBEsol single point of the cleaved cell, in our DFT code (84 atoms): 376 s on 16 vCPUs (AMD EPYC).", "RPBE relaxation of the bulk, in our DFT code (2 atoms): 12 s on 16 vCPUs (AMD EPYC).", "RPBE single points of the bicrystal and the perfect crystal, in our DFT code (84 atoms): 357 s on 16 vCPUs (AMD EPYC).", "RPBE single point of the cleaved cell, in our DFT code (84 atoms): 384 s on 16 vCPUs (AMD EPYC).", "r²SCAN single points of the bicrystal and the perfect crystal, in our DFT code (164 atoms): 1,914 s on 32 vCPUs (AMD EPYC)."]}